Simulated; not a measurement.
{"formula": "FrRb2Ag3As2", "space_group": "R-3m", "property": "relaxed structure and formation energy", "method": {"name": "r²SCAN+rVV10", "program": "dft", "known_error": "On compounds with a large volume per atom in our tests, it missed measured formation enthalpies by 0.06 eV per atom and volumes by 1.7% on average."}, "notes": ["A learned potential took the relaxation's first steps, and DFT finished it. No distortion of lower symmetry was looked for, except any that an order of spins or orbitals brings, so the crystal may be unstable against one.", "The values with spin–orbit coupling rest on a further run, with no atom moved. All the others leave it out.", "The hull is built from a list of measured and predicted phases of these elements, in the same method. Most of those were relaxed by a learned potential and then loosely by DFT, which in a few left the potential's cell as it was.", "Our list of phases has no other structure of this formula, so none was compared.", "Nearly all the compounds of Fr from which the hull is built are copies of like elements' compounds, so a missing competing phase is likelier than usual.", "Francium has no stable isotope, so this crystal is radioactive.", "The gap in r²SCAN+rVV10 is typically 20 to 30% too narrow, by our tests."], "structure": {"cell": {"a": 6.183, "c": 21.893}, "sites": [["Fr", "3a", 0, 0, 0], ["Rb", "6c", 0, 0, 0.4097], ["Ag", "9d", 0.5, 0, 0.5], ["As", "6c", 0, 0, 0.2495]], "relaxed_in": "r²SCAN+rVV10", "before_relaxation": {"source": "a guess, made by putting other elements into another crystal's structure, with its cell estimated from like compounds, by learned potentials and a fit to DFT's volumes", "space_group": "R-3m", "cell": {"a": 6.312, "c": 21.834}, "sites": [["Fr", "3a", 0, 0, 0], ["Rb", "6c", 0, 0, 0.4102], ["Ag", "9d", 0.5, 0, 0.5], ["As", "6c", 0, 0, 0.2488]]}}, "values": {"formation_energy_eV_per_atom": -0.427, "energy_above_hull_meV_per_atom": 0, "band_gap_eV": 1.44, "gap_is_direct": true, "least_direct_gap_eV": 1.44, "density_g_per_cm3": 5.96, "volume_Å3_per_atom": 30.21, "magnetic_order": "none", "formation_energy_with_spin_orbit_eV_per_atom": -0.428, "band_gap_with_spin_orbit_eV": 1.36, "least_direct_gap_with_spin_orbit_eV": 1.36, "dimensions_of_bonding": 3, "is_polar": false, "nearest_neighbours_Å": {"Ag–As": 2.54, "Rb–As": 3.51, "Fr–Rb": 3.94}, "neighbours": {"Fr": "6 Rb at 3.94 Å, 6 As at 4.01 Å and 6 Ag at 4.06 Å [FrAs₆ octahedron, angles 79 to 101°]", "Rb": "4 As (1 at 3.51 and 3 at 3.57 Å), 6 Ag at 3.67 Å, 3 Fr at 3.94 Å and 1 Rb at 3.95 Å", "Ag": "2 As at 2.54 Å (180° apart), 4 Ag at 3.09 Å, 4 Rb at 3.67 Å and 2 Fr at 4.06 Å", "As": "3 Ag at 2.54 Å, 4 Rb (1 at 3.51 and 3 at 3.57 Å) and 3 Fr at 4.01 Å"}, "lowest_mixture_of_other_formulas": [{"formula": "Rb3Ag3As2", "space_group": "R-3m", "share_of_atoms": 0.667, "formation_energy_eV_per_atom": -0.416, "structure_is_by_analogy": true}, {"formula": "Fr3Ag3As2", "space_group": "R-3m", "share_of_atoms": 0.333, "formation_energy_eV_per_atom": -0.392, "structure_is_by_analogy": true}], "energy_above_that_mixture_meV_per_atom": -19}, "notes_on_the_results": {"notes": ["The formation energy is relative to bcc Fr (a calculated form, as the solid has never been made), bcc Rb, fcc Ag and grey As.", "The relaxed crystal is itself among the listed phases, one built by analogy with a form of CsRb₂Ag₃As₂.", "No moments survive from a start with parallel spins.", "The band gap is direct, at the zone-boundary point k = (0, 0, 1.5). Here k is in the reciprocal axes of the conventional cell."]}, "run_times": {"relaxation_and_ground_state": ["The learned potential PET-MAD, first guess at the structure, which DFT may not use (8 atoms): 13 s on 4 vCPUs (AMD EPYC).", "r²SCAN+rVV10 single point, 3 runs (8 atoms): from 18 s (25 k-points) to 45 s (49 k-points, spin-polarised) on 4 vCPUs, summing to 1.7 min.", "r²SCAN+rVV10 relaxation (8 atoms, 49 k-points, 6 steps): 69 s on 4 vCPUs (AMD EPYC).", "r²SCAN+rVV10 single point with band energies, 2 runs (8 atoms, 50 k-points): 24 s (bands at 18 k-points) and 27 s (bands at 48 k-points) on 4 vCPUs (AMD EPYC).", "r²SCAN+rVV10+SOC single point with band energies (8 atoms, 25 k-points, bands at 8 k-points): 44 s on 16 vCPUs (AMD EPYC).", "Together these used 28 vCPU-minutes."]}}